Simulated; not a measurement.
{"formula": "ZrCu7In5", "space_group": "Imm2", "property": "Bader charges", "method": {"name": "r²SCAN, with Bader's analysis of the density", "program": "our DFT code", "known_error": "In our tests on over 100 crystals, our DFT code's and VASP's mean charges of an element differed by 0.01 e in the median, and by about 0.3 e at most, in perchlorates, where our DFT code's match a calculation with all the electrons."}, "notes": ["Sites are numbered by element in the order of the structure's list, and are given only where an element's atoms differ by 0.05 e or more.", "A Bader charge is not an oxidation state: in a salt it's usually smaller, and in an alloy it also counts how the atoms share the space.", "Our own script averages the atoms' charges, and gives any maximum of the density on a bond between two like atoms of a non-metal or metalloid to those atoms.", "Electrons between the atoms, as in an electride, count as an atom's unless the density has a maximum there."], "values": {"mean_charges_e": {"Zr": 1.44, "Cu": -0.25, "In": 0.06}, "charges_of_unlike_sites_e": {"In1": 0.11, "In2": 0.13, "In3": -0.04, "In4": 0.05}, "mean_basin_volumes_Å3": {"Zr": 16.4, "Cu": 13.8, "In": 19.3}}, "structure": {"cell": {"a": 5.204, "b": 8.947, "c": 9.016}, "sites": [["Zr", "2a", 0, 0, 0], ["Cu", "2b", 0, 0.5, 0.3321], ["Cu", "4d", 0, 0.272, 0.5057], ["Cu", "8e", 0.2501, 0.2422, 0.7665], ["In", "2a", 0, 0, 0.3473], ["In", "2a", 0, 0, 0.6718], ["In", "2b", 0, 0.5, 0.6833], ["In", "4d", 0, 0.3358, 0.0172]], "relaxed_in": "r²SCAN", "starting_structure": "a guess, made by putting other elements into another crystal's structure, and relaxing or resizing it with learned potentials"}, "ground_state": {"method": "r²SCAN", "program": "our DFT code", "energy_above_hull_meV_per_atom": 22, "magnetic_order": "none"}, "run_times": {"this_property": ["Our DFT code, r²SCAN single point with Bader charges (13 atoms, 500 k-points): 32 s on 16 vCPUs (AMD EPYC)."]}}